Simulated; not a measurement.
{"formula": "Rb2LiCmCl6", "space_group": "Fm-3m", "property": "orbital make-up of the electronic states", "method": {"name": "r²SCAN+rVV10, with Löwdin's projections of the states", "program": "our DFT code", "known_error": "In our tests on 61 crystals, our DFT code and VASP agreed within 0.05 eV on a centre and 1 point on a share nine times in ten, but another choice of orbitals often changes a share by 10 to 60% of itself, and typically moves a centre by 0.1 eV, or by 0.3 for an early metal's d and 0.7 for a metal's p."}, "notes": ["Our DFT code projects the states on free atoms' orbitals, made orthogonal by Löwdin's method, and our own script averages over energy, so counts and shares are approximate.", "A shell's centre is the mean energy of the middle 80% of its filled states, over all its element's atoms, and its marks are the means around their 10% and 90% points. Its count includes its share of the bonds, so a formally empty shell has one too.", "Energies are from the valence-band top, and states are counted down to −12 eV, or −17 for Rb 4p, Cm 6d and Cl 3p. A shell may have gaps between its marks, so its centre is a mean and needn't be a level. Weight in a distant band can pull a mark far out, and the centre too.", "In reality the 5f states of Cm are much changed by spin–orbit coupling and by correlation, which are left out, so their figures are only a rough guide.", "The shares of the highest filled and the lowest empty state are means over any states that are degenerate with them. Those within 0.3 eV can differ, since a flatter band nearby can outweigh that state.", "The rest of the states lies in shells that aren't named, such as most elements' outer s, or in no orbital, as between the atoms. Most metals' empty p shells aren't projected on, so their neighbours' counts and shares take in part of that weight.", "The d shell of Cm is wide enough to take in part of the neighbours' states, so its weight in the filled states can be too high.", "These states are calculated without spin–orbit coupling, which would split Rb 4p.", "The remaining notes are on the crystal's structure and ground state.", "Nearly all the compounds of Cm from which the hull is built are copies of like elements' compounds, so a missing competing phase is likelier than usual.", "The gap of a halide in r²SCAN+rVV10 is typically 25 to 35% too narrow, by our tests.", "With spin–orbit coupling a gap in r²SCAN+rVV10 is usually too narrow, so it needn't be nearer the real one than the gap without.", "r²SCAN+rVV10 can choose the wrong magnetic order, or give one to a crystal that really has none."], "caution": "The crystal's structure or ground state is in some doubt; see the notes after the results.", "structure": {"cell": {"a": 10.364}, "sites": [["Rb", "8c", 0.25, 0.25, 0.25], ["Li", "4a", 0, 0, 0], ["Cm", "4b", 0.5, 0.5, 0.5], ["Cl", "24e", 0.2423, 0, 0]], "relaxed_in": "r²SCAN+rVV10", "starting_structure": "a guess, made by putting other elements into another crystal's structure, with its cell estimated from like compounds, by learned potentials and a fit to DFT's volumes"}, "values": {"filled_shells": {"Rb 4p": {"electrons_per_atom": 6.0, "centre_eV": -9.16, "lower_mark_eV": -9.2, "upper_mark_eV": -9.1}, "Cm 6d": {"electrons_per_atom": 1.8, "centre_eV": null, "lower_mark_eV": null, "upper_mark_eV": -1.6}, "Cm 5f": {"electrons_per_atom": 7.1, "centre_eV": -1.11, "lower_mark_eV": -2.0, "upper_mark_eV": -0.3}, "Cl 3p": {"electrons_per_atom": 5.6, "centre_eV": -1.62, "lower_mark_eV": -2.8, "upper_mark_eV": -0.6}}, "shares_within_0.3_eV_of_the_valence_band_top_percent": {"Cl 3p": 56, "Cm 5f": 43, "the rest": 1}, "shares_within_0.3_eV_of_the_conduction_band_bottom_percent": {"Cm 5f": 97, "Cl 3p": 1, "the rest": 2}, "shares_of_the_highest_filled_state_percent": {"Cl 3p": 61, "Cm 5f": 38, "the rest": 1}, "shares_of_the_lowest_empty_state_percent": {"Cm 5f": 97, "the rest": 3}, "other_spins_edge_below_the_valence_band_top_eV": 0.47, "other_spins_edge_above_the_conduction_band_bottom_eV": 1.05, "top_and_bottom_have_opposite_spins": true}, "ground_state": {"method": "r²SCAN+rVV10", "program": "our DFT code", "energy_above_hull_meV_per_atom": 33, "magnetic_order": "ferromagnetic", "kind_of_order_is_decided_in_this_method": false}, "notes_on_the_results": {"notes": ["Part of Cm 6d lies far down, among the s bands, which pull its lower mark down to −13.9 eV, and can pull its centre too, which comes out at −4.32 eV, so neither is given as a value.", "The highest energy at which Rb 4p holds most of the states is −9.11 eV, and the next band begins 5.35 eV above that.", "The remaining notes are on the crystal's structure and ground state.", "The magnetic order is undecided, since the lowest states are too close to rank with confidence. The spins lie 7.3 Å or more apart and hardly couple, so they would be paramagnetic at all but the lowest temperatures."]}, "run_times": {"this_property": ["Our DFT code, r²SCAN+rVV10 single point with density of states (10 atoms, 5×5×5 k-mesh, 10×10×10 k-mesh for the density of states, spin-polarised): 25 s on 16 vCPUs (Intel Xeon)."]}}